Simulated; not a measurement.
{"formula": "FrRbSnO3", "space_group": "C2/c", "property": "orbital make-up of the electronic states", "method": {"name": "r²SCAN, with Löwdin's projections of the states", "program": "our DFT code", "known_error": "In our tests on 61 crystals, our DFT code and VASP agreed within 0.05 eV on a centre and 1 point on a share nine times in ten, but another choice of orbitals often changes a share by 10 to 60% of itself, and typically moves a centre by 0.1 eV, or by 0.3 for an early metal's d and 0.7 for a metal's p."}, "notes": ["Our DFT code projects the states on free atoms' orbitals, made orthogonal by Löwdin's method, and our own script averages over energy, so counts and shares are approximate.", "A shell's centre is the mean energy of the middle 80% of its filled states, over all its element's atoms, and its marks are the means around their 10% and 90% points. Its count includes its share of the bonds, so a formally empty shell has one too.", "What a shell has below the lowest energy that is counted, as in the 2s bands of N, O and F, is left out, so its count can be short.", "Energies are from the valence-band top, and states are counted down to −12 eV, or −17 for Rb 4p and Sn 5s. A shell may have gaps between its marks, so its centre is a mean and needn't be a level. Weight in a distant band can pull a mark far out, and the centre too.", "The shares of the highest filled and the lowest empty state are means over any states that are degenerate with them. Those within 0.3 eV can differ, since a flatter band nearby can outweigh that state.", "These states are calculated without spin–orbit coupling, which would split Rb 4p and Sn 5p.", "The remaining notes are on the crystal's structure and ground state.", "Nearly all the compounds of Fr from which the hull is built are copies of like elements' compounds, so a missing competing phase is likelier than usual.", "The gap of an oxide of Zn, Cd, In or tetravalent Sn in r²SCAN is often half the real one."], "caution": "Some of these results are doubtful; see the notes after them.", "values": {"filled_shells": {"Rb 4p": {"electrons_per_atom": 6.0, "centre_eV": -9.81, "lower_mark_eV": -10.1, "upper_mark_eV": -9.5}, "Sn 5s": {"electrons_per_atom": 0.7, "centre_eV": -5.68, "lower_mark_eV": -8.3, "upper_mark_eV": -4.8}, "Sn 5p": {"electrons_per_atom": 1.0, "centre_eV": -3.0, "lower_mark_eV": -4.7, "upper_mark_eV": -1.7}, "O 2p": {"electrons_per_atom": 5.1, "centre_eV": -1.57, "lower_mark_eV": -4.3, "upper_mark_eV": -0.4}}, "shares_within_0.3_eV_of_the_valence_band_top_percent": {"O 2p": 92, "Sn 5p": 1, "the rest": 7}, "shares_within_0.3_eV_of_the_conduction_band_bottom_percent": {"O 2p": 17, "Sn 5s": 13, "the rest": 70}, "shares_of_the_highest_filled_state_percent": {"O 2p": 92, "Sn 5p": 1, "the rest": 8}, "shares_of_the_lowest_empty_state_percent": {"O 2p": 14, "Sn 5s": 11, "the rest": 75}}, "structure": {"cell": {"a": 6.684, "b": 13.054, "c": 5.913, "beta": 98.31}, "sites": [["Fr", "4e", 0, 0.2515, 0.25], ["Rb", "4e", 0, 0.5884, 0.25], ["Sn", "4e", 0, 0.9517, 0.25], ["O", "4e", 0, 0.8026, 0.25], ["O", "8f", 0.1913, 0.027, 0.4944]], "relaxed_in": "r²SCAN", "starting_structure": "a guess, made by putting other elements into another crystal's structure, with its cell estimated from like compounds, by learned potentials and a fit to DFT's volumes"}, "ground_state": {"method": "r²SCAN", "program": "our DFT code", "energy_above_hull_meV_per_atom": 2, "magnetic_order": "none"}, "notes_on_the_results": {"notes": ["The highest energy at which Rb 4p holds most of the states is −9.63 eV, and the next band begins 2.55 eV above that.", "The rest of the states lies in shells that aren't named, such as most elements' outer s, or in no orbital, as between the atoms. At the conduction-band bottom it is so large that the named shells are a poor description. Most metals' empty p shells aren't projected on, so their neighbours' counts and shares take in part of that weight."]}, "run_times": {"this_property": ["Our DFT code, r²SCAN single point with density of states (12 atoms, 5×5×5 k-mesh, 10×10×10 k-mesh for the density of states): 61 s on 16 vCPUs (Intel Xeon)."]}}